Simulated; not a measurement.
{"material": "P-43n Ag₃PO₄(100) on P4₂/nmc ZrO₂(001)", "family": "junctions of semiconductors and insulators", "design": {"substrate": "ZrO2 P4_2/nmc", "film": "Ag3PO4", "fit": 1}, "method": "One abrupt interface between two stoichiometric slabs in vacuum, at 0 K, with the film strained to the substrate. Indices are on the axes of each space group's standard setting. Each crystal was relaxed beforehand in r²SCAN+rVV10 in VASP. The learned potential PET-MAD ranked its faces and endings, and with D3 chose the arrangement, and but for magnetic metals and some other magnets set the film's thinning and inner displacements and each slab's far face, which DFT holds as they are. r²SCAN+rVV10 in our DFT code (PAW, 480 eV, dipole correction) relaxed up to 6 Å on each side of the interface, and the same atoms of each slab alone, for up to three pairs of endings. The values are those of the pair with the highest work of separation less the cost of its two cuts, which is the potential's less what the bare slabs gain in DFT. Band edges are those of the unstrained bulk crystals in HSE06, plus any spin–orbit shift from r²SCAN in VASP, lined up by the atoms' potentials in each slab's middle, and followed to the interface along any field there.", "check_against_measurements": {"summary": "The valence offsets were compared with published measurements on 103 pairs, whatever face was measured, and the conduction offsets on 40, many of them derived from measured gaps. They were 0.91 and 0.93 eV off (root mean square). Half of the valence offsets were within 0.38 eV, but 19 missed by over 1 eV, and the worst by 3.9 eV. Sorted afterwards, those with a face that is said to be made neutral by a partly filled plane, or with a warning of a field, did no better than predicting no change, and those with a gap of over 6 eV were about 1.2 eV off. The work and the dipole are unchecked. About a fifth of the library was added after this comparison: most of its magnets, ordered alloys and semimetals, every crystal of over 24 atoms, and those with Pr, Nd or a noble gas.", "properties": {"valence offset": {"bar": "missed, with a mean error in a change of 0.92 eV, against a bar of 0.35 and 1.76 for predicting no change", "least_change_taken_as_resolved": "0.95 eV"}, "conduction offset": {"bar": "missed, with a mean error in a change of 0.70 eV, against a bar of 0.35 and 1.42 for predicting no change", "least_change_taken_as_resolved": "0.95 eV"}}}, "warnings": ["Nothing tests how far the two crystals would react in time, or whether this interface could be grown. Other faces, endings or oxygen contents can give very different values."], "caution": "Some of these results are doubtful; see the notes after them.", "substrate": {"formula": "ZrO2", "space_group": "P4_2/nmc", "lattice_lengths_A": [3.596, 3.596, 5.201], "face": "(001)", "cells_in_the_ending": 1, "outer_planes_before_relaxing": "O, Zr at 1.0 Å, O at 2.1 Å, O at 2.6 Å", "on_the_relaxed_bare_face": "each element's outermost atom lies at a depth of 0.0 Å for O and 0.9 Å for Zr", "hse06_gap_eV": 5.69, "r2scan_rvv10_gap_without_spin_orbit_coupling_eV": 4.58, "spin_orbit_coupling_included": true, "bare_ionisation_energy_eV": 8.9, "bare_electron_affinity_eV": 3.2}, "film": {"formula": "Ag3PO4", "space_group": "P-43n", "lattice_lengths_A": [5.982, 5.982, 5.982], "face": "(100)", "cells_in_the_ending": 2, "outer_planes_before_relaxing": "Ag, O₄ at 0.6 Å, Ag₄P₂ at 1.5 Å, O₄ at 2.4 Å", "on_the_relaxed_bare_face": "each element's outermost atom lies at a depth of 0.0 Å for Ag, 0.0 Å for O and 1.0 Å for P", "note": "The lattice lengths are the unstrained crystal's, and the bare levels the strained film's.", "hse06_gap_eV": 1.77, "r2scan_rvv10_gap_without_spin_orbit_coupling_eV": 0.56, "spin_orbit_coupling_included": true, "bare_ionisation_energy_eV": 6.74, "bare_electron_affinity_eV": 4.97}, "fit": "2 cells of Ag₃PO₄(100) on 5 of ZrO₂(001), with [01-1] along [120], in 64.7 Å² and 233 atoms; the film is strained by −5.0% and −5.0% in the plane and +7.7% along its normal", "values": {"valence_offset_eV": 1.51, "conduction_offset_eV": -2.42, "work_of_separation_J_per_m2": 1.18, "shortest_distance_across_A": 2.22, "interface_dipole_eV": -0.65, "alignment": "straddling (type I), with the lower conduction edge in Ag₃PO₄ and the higher valence edge in Ag₃PO₄"}, "standard_errors": {}, "definitions": {"valence_offset_eV": "The film's valence edge less the substrate's.", "conduction_offset_eV": "The film's conduction edge less the substrate's.", "work_of_separation_J_per_m2": "The energy to part the interface into two relaxed slabs, with the film still strained.", "shortest_distance_across_A": "The shortest distance between an atom of the substrate and one of the film.", "interface_dipole_eV": "How far joining raises the film's levels against the substrate's, from where a common vacuum level puts them."}, "search": ["the learned potential PET-MAD, with D3's dispersion, relaxed 32 placings, and has a work of separation of 1.09 J/m² for this one", "ZrO₂ ends, before relaxing and in one cell of its face, in O, Zr at 1.0 Å, O at 2.1 Å, O at 2.6 Å", "Ag₃PO₄(100) is made neutral by a partly filled outer plane, and ends, before relaxing and in 2 cells of its face, in Ag, O₄ at 0.6 Å, Ag₄P₂ at 1.5 Å, O₄ at 2.4 Å"], "other_endings": [], "bonding": "shortest distance across 2.22 Å (Ag–O, the film's atom first); contacts within 1.17 times their covalent radii and 0.7 Å of both atoms' shortest: Ag–O 7.7 per nm² at 2.22–2.38 Å, O–Zr 6.2 per nm² at 2.30–2.40 Å, P–Zr 1.5 per nm² at 2.97 Å", "structure": {"cell_A": [[3.596, 7.192, 0.0], [-7.192, 3.596, 0.0], [0.0, 0.0, 57.6]], "symbols": "O Zr O O Zr O O Zr O O Zr O O Zr O O Zr O O Zr O O Zr O O Zr O O Zr O O Zr O O Zr O O Zr O O Zr O O Zr O O Zr O O Zr O O Zr O O Zr O O Zr O O Zr O O Zr O O Zr O O Zr O O Zr O O Zr O O Zr O O Zr O O Zr O O Zr O O Zr O O Zr O O Zr O O Zr O O Zr O Ag O O O O Ag Ag P Ag Ag P O O O O Ag Ag O O O O Ag Ag P Ag Ag P O O O O Ag Ag O O O O Ag Ag P Ag Ag P O O O O Ag Ag O O O O Ag Ag P Ag Ag P O O O O Ag Ag O O O O Ag Ag P Ag Ag P O O O O Ag Ag O O O O Ag Ag P Ag Ag P O O O O Ag Ag O O O O Ag Ag P Ag Ag P O O O O Ag Ag O O O O Ag Ag P Ag Ag P O O O O Ag", "substrate_atoms": 105, "positions_from_the_learned_potential_A": [[-1.82, 3.6, 7.07], [-1.81, 5.4, 8.02], [-3.61, 5.4, 8.95], [-1.81, 3.6, 9.69], [-3.61, 3.6, 10.66], [-3.6, 5.4, 11.66], [-1.8, 3.6, 12.27], [-1.8, 5.39, 13.28], [-3.6, 5.39, 14.32], [-1.8, 3.6, 14.83], [-3.6, 3.6, 15.88], [-3.6, 5.39, 16.92], [-1.8, 3.6, 17.44], [-1.8, 5.39, 18.48], [-3.59, 5.44, 19.5], [-1.79, 3.61, 20.13], [-3.63, 3.55, 21.08], [-3.45, 5.35, 22.07], [-1.54, 3.59, 22.96], [-1.78, 5.45, 23.81], [-3.58, 5.05, 24.65], [-1.82, 7.2, 7.07], [-1.81, 9.0, 8.02], [-3.61, 9.0, 8.95], [-1.81, 7.2, 9.69], [-3.61, 7.19, 10.66], [-3.6, 8.99, 11.66], [-1.8, 7.19, 12.27], [-1.8, 8.99, 13.28], [-3.6, 8.99, 14.32], [-1.8, 7.19, 14.83], [-3.6, 7.19, 15.88], [-3.6, 8.99, 16.92], [-1.8, 7.19, 17.44], [-1.8, 8.99, 18.48], [-3.59, 9.0, 19.49], [-1.77, 7.23, 20.07], [-3.59, 7.19, 21.07], [-3.6, 9.02, 22.05], [-1.76, 7.17, 22.71], [-1.87, 8.92, 23.75], [-3.64, 9.34, 24.68], [-5.41, 3.6, 7.07], [-5.41, 5.4, 8.02], [-0.02, 1.81, 8.95], [-5.41, 3.6, 9.69], [3.58, 7.19, 10.66], [-0.01, 1.8, 11.66], [-5.4, 3.6, 12.27], [-5.39, 5.39, 13.28], [0.0, 1.8, 14.32], [-5.39, 3.6, 14.83], [0.0, 0.0, 15.88], [0.0, 1.8, 16.92], [-5.39, 3.6, 17.44], [-5.39, 5.39, 18.48], [-0.01, 1.8, 19.46], [-5.38, 3.61, 20.03], [0.03, 0.06, 21.08], [0.35, 1.86, 21.94], [-5.34, 3.5, 22.65], [-5.27, 5.33, 23.51], [0.25, 1.69, 24.57], [1.78, 3.6, 7.07], [1.78, 5.4, 8.02], [-0.02, 5.4, 8.95], [1.78, 3.6, 9.69], [-0.02, 3.6, 10.66], [-0.01, 5.4, 11.66], [1.8, 3.6, 12.27], [1.8, 5.39, 13.28], [0.0, 5.39, 14.32], [-5.39, 7.19, 14.83], [0.0, 3.6, 15.88], [0.0, 5.39, 16.92], [-5.39, 7.19, 17.44], [1.8, 5.39, 18.48], [-0.01, 5.39, 19.5], [1.8, 3.63, 20.09], [0.0, 3.66, 21.11], [0.17, 5.46, 22.1], [-5.16, 7.23, 22.81], [1.9, 5.52, 23.58], [0.14, 5.57, 24.71], [1.78, 7.2, 7.07], [-1.81, 1.8, 8.02], [-3.61, 1.81, 8.95], [1.78, 7.2, 9.69], [-0.02, 7.19, 10.66], [-0.01, 8.99, 11.66], [1.8, 7.19, 12.27], [-1.8, 1.8, 13.28], [-3.6, 1.8, 14.32], [1.8, 7.19, 14.83], [0.0, 7.19, 15.88], [-3.6, 1.8, 16.92], [1.8, 7.19, 17.44], [-1.8, 1.8, 18.48], [-3.59, 1.82, 19.53], [1.8, 7.21, 20.1], [0.01, 7.25, 21.1], [-3.48, 1.81, 22.15], [1.96, 7.4, 22.85], [-1.91, 1.9, 24.03], [-3.79, 2.03, 24.75], [-0.06, 8.51, 50.53], [-0.11, 6.4, 50.53], [2.02, 5.02, 50.07], [-5.65, 4.62, 50.43], [-3.4, 3.4, 50.44], [-0.36, 0.76, 49.56], [-3.15, 8.85, 49.18], [0.91, 5.87, 49.45], [-2.11, 6.2, 49.61], [-1.34, 3.43, 49.38], [-4.51, 4.06, 49.56], [1.49, 7.11, 48.7], [0.09, 5.04, 48.42], [-3.85, 5.21, 48.75], [-5.06, 3.01, 48.54], [-0.13, 8.4, 47.39], [1.42, 3.02, 48.54], [-1.97, 7.19, 47.26], [-4.31, 8.05, 46.96], [0.3, 1.78, 46.9], [-2.04, 2.68, 47.21], [2.29, 6.41, 46.21], [-0.4, 5.65, 46.19], [-0.94, 2.29, 46.17], [-3.08, 4.46, 46.39], [-5.72, 3.55, 46.21], [-3.05, 7.57, 46.2], [-1.52, 1.16, 45.27], [-0.64, 3.51, 45.29], [-3.37, 6.34, 45.33], [-2.5, 8.68, 45.27], [-0.21, 8.52, 44.55], [-5.6, 6.72, 44.55], [-0.43, 6.36, 43.86], [1.81, 5.29, 43.86], [-5.82, 4.56, 43.86], [-3.58, 3.49, 43.86], [-0.67, 0.91, 42.96], [-3.35, 8.96, 42.96], [0.69, 5.82, 42.95], [-2.47, 6.3, 42.96], [-1.55, 3.56, 42.96], [-4.7, 4.03, 42.95], [1.28, 6.92, 42.03], [0.1, 4.73, 42.03], [-4.12, 5.12, 42.03], [-5.29, 2.93, 42.03], [-0.21, 8.52, 41.33], [-5.6, 6.72, 41.33], [-1.81, 7.03, 40.65], [-4.0, 8.21, 40.65], [-0.01, 1.64, 40.65], [-2.2, 2.81, 40.65], [2.02, 6.26, 39.73], [-0.64, 5.38, 39.73], [-1.11, 2.23, 39.74], [-3.37, 4.47, 39.73], [-6.03, 3.58, 39.73], [-2.9, 7.62, 39.74], [-1.64, 1.11, 38.82], [-0.57, 3.34, 38.82], [-3.44, 6.5, 38.82], [-2.36, 8.74, 38.82], [-0.21, 8.52, 38.11], [-5.6, 6.72, 38.11], [-0.43, 6.36, 37.42], [1.81, 5.29, 37.42], [-5.82, 4.56, 37.42], [-3.58, 3.49, 37.42], [-0.67, 0.91, 36.52], [-3.35, 8.96, 36.52], [0.69, 5.82, 36.51], [-2.47, 6.3, 36.52], [-1.55, 3.56, 36.52], [-4.7, 4.03, 36.51], [1.28, 6.92, 35.59], [0.1, 4.73, 35.59], [-4.12, 5.12, 35.59], [-5.29, 2.93, 35.59], [-0.21, 8.52, 34.89], [-5.6, 6.72, 34.89], [-1.81, 7.03, 34.21], [-4.0, 8.21, 34.21], [-0.01, 1.64, 34.21], [-2.2, 2.81, 34.21], [2.02, 6.26, 33.29], [-0.64, 5.38, 33.29], [-1.11, 2.23, 33.3], [-3.37, 4.47, 33.29], [-6.03, 3.58, 33.29], [-2.9, 7.62, 33.3], [-1.64, 1.11, 32.38], [-0.57, 3.34, 32.38], [-3.44, 6.5, 32.38], [-2.36, 8.74, 32.38], [-0.21, 8.52, 31.67], [-5.6, 6.72, 31.67], [-0.65, 6.2, 30.91], [1.73, 5.41, 30.95], [-5.94, 4.46, 30.9], [-3.48, 3.98, 30.97], [-0.66, 0.84, 29.83], [-3.47, 8.9, 30.03], [0.57, 5.89, 30.03], [-2.79, 6.22, 29.98], [-1.41, 3.48, 30.13], [-4.75, 3.84, 30.1], [1.0, 7.13, 29.21], [0.24, 4.76, 29.01], [-4.58, 4.63, 28.78], [-1.4, 9.54, 29.8], [-0.48, 8.75, 27.65], [-5.4, 6.73, 28.84], [-2.17, 6.41, 27.75], [-2.69, 8.81, 27.26], [0.14, 2.0, 27.44], [-2.17, 2.6, 28.15], [2.46, 6.2, 27.53], [-0.17, 5.8, 26.9], [-1.3, 2.2, 26.94], [-3.59, 4.35, 26.77], [-6.18, 3.76, 26.16], [-2.85, 7.36, 26.73], [-1.81, 0.91, 26.22], [-1.45, 3.3, 25.84], [-4.33, 7.02, 26.71], [-2.12, 7.21, 25.36], [0.99, 3.62, 25.68]], "relaxed_positions_A": [[-1.82, 3.6, 7.07], [-1.81, 5.4, 8.02], [-3.61, 5.4, 8.95], [-1.81, 3.6, 9.69], [-3.61, 3.6, 10.66], [-3.6, 5.4, 11.66], [-1.8, 3.6, 12.27], [-1.8, 5.39, 13.28], [-3.6, 5.39, 14.32], [-1.8, 3.6, 14.83], [-3.6, 3.6, 15.88], [-3.6, 5.39, 16.92], [-1.8, 3.6, 17.44], [-1.8, 5.39, 18.48], [-3.59, 5.42, 19.5], [-1.79, 3.6, 20.13], [-3.63, 3.53, 21.08], [-3.42, 5.33, 22.07], [-1.5, 3.55, 22.94], [-1.79, 5.42, 23.77], [-3.53, 4.93, 24.62], [-1.82, 7.2, 7.07], [-1.81, 9.0, 8.02], [-3.61, 9.0, 8.95], [-1.81, 7.2, 9.69], [-3.61, 7.19, 10.66], [-3.6, 8.99, 11.66], [-1.8, 7.19, 12.27], [-1.8, 8.99, 13.28], [-3.6, 8.99, 14.32], [-1.8, 7.19, 14.83], [-3.6, 7.19, 15.88], [-3.6, 8.99, 16.92], [-1.8, 7.19, 17.44], [-1.8, 8.99, 18.48], [-3.59, 8.98, 19.48], [-1.77, 7.21, 20.05], [-3.58, 7.18, 21.07], [-3.57, 9.01, 22.04], [-1.72, 7.15, 22.66], [-1.8, 8.89, 23.72], [-3.58, 9.34, 24.66], [-5.41, 3.6, 7.07], [-5.41, 5.4, 8.02], [-0.02, 1.81, 8.95], [-5.41, 3.6, 9.69], [3.58, 7.19, 10.66], [-0.01, 1.8, 11.66], [-5.4, 3.6, 12.27], [-5.39, 5.39, 13.28], [0.0, 1.8, 14.32], [-5.39, 3.6, 14.83], [0.0, 0.0, 15.88], [0.0, 1.8, 16.92], [-5.39, 3.6, 17.44], [-5.39, 5.39, 18.48], [-0.01, 1.81, 19.48], [-5.38, 3.6, 20.03], [0.04, 0.06, 21.09], [0.4, 1.85, 21.96], [-5.31, 3.5, 22.67], [-5.25, 5.32, 23.56], [0.3, 1.76, 24.62], [1.78, 3.6, 7.07], [1.78, 5.4, 8.02], [-0.02, 5.4, 8.95], [1.78, 3.6, 9.69], [-0.02, 3.6, 10.66], [-0.01, 5.4, 11.66], [1.8, 3.6, 12.27], [1.8, 5.39, 13.28], [0.0, 5.39, 14.32], [-5.39, 7.19, 14.83], [0.0, 3.6, 15.88], [0.0, 5.39, 16.92], [-5.39, 7.19, 17.44], [1.8, 5.39, 18.48], [-0.0, 5.39, 19.5], [1.81, 3.62, 20.09], [0.01, 3.63, 21.1], [0.24, 5.44, 22.07], [-5.08, 7.21, 22.85], [1.94, 5.51, 23.59], [0.15, 5.48, 24.66], [1.78, 7.2, 7.07], [-1.81, 1.8, 8.02], [-3.61, 1.81, 8.95], [1.78, 7.2, 9.69], [-0.02, 7.19, 10.66], [-0.01, 8.99, 11.66], [1.8, 7.19, 12.27], [-1.8, 1.8, 13.28], [-3.6, 1.8, 14.32], [1.8, 7.19, 14.83], [0.0, 7.19, 15.88], [-3.6, 1.8, 16.92], [1.8, 7.19, 17.44], [-1.8, 1.8, 18.48], [-3.59, 1.81, 19.52], [1.82, 7.21, 20.1], [0.0, 7.23, 21.08], [-3.49, 1.79, 22.13], [2.01, 7.39, 22.86], [-1.83, 1.88, 24.05], [-3.73, 1.94, 24.75], [0.03, 8.55, 50.62], [-0.01, 6.44, 50.62], [2.11, 5.06, 50.16], [-5.56, 4.65, 50.52], [-3.31, 3.44, 50.53], [-0.26, 0.79, 49.65], [-3.06, 8.89, 49.27], [1.0, 5.91, 49.54], [-2.02, 6.23, 49.7], [-1.25, 3.47, 49.47], [-4.42, 4.1, 49.65], [1.58, 7.15, 48.79], [0.18, 5.07, 48.51], [-3.75, 5.25, 48.84], [-4.97, 3.05, 48.63], [-0.04, 8.44, 47.48], [1.52, 3.06, 48.63], [-1.87, 7.22, 47.35], [-4.21, 8.09, 47.05], [0.4, 1.81, 46.99], [-1.95, 2.72, 47.3], [2.38, 6.44, 46.3], [-0.3, 5.68, 46.28], [-0.85, 2.32, 46.26], [-2.99, 4.5, 46.48], [-5.62, 3.58, 46.3], [-2.95, 7.61, 46.29], [-1.43, 1.2, 45.35], [-0.55, 3.55, 45.38], [-3.28, 6.38, 45.42], [-2.41, 8.72, 45.36], [-0.11, 8.56, 44.64], [-5.51, 6.76, 44.64], [-0.34, 6.4, 43.95], [1.9, 5.33, 43.95], [-5.73, 4.6, 43.95], [-3.49, 3.53, 43.95], [-0.58, 0.94, 43.05], [-3.25, 8.99, 43.05], [0.78, 5.86, 43.04], [-2.37, 6.34, 43.05], [-1.46, 3.6, 43.05], [-4.61, 4.06, 43.04], [1.37, 6.96, 42.12], [0.2, 4.76, 42.12], [-4.02, 5.16, 42.12], [-5.2, 2.97, 42.12], [-0.12, 8.56, 41.42], [-5.51, 6.76, 41.42], [-1.72, 7.07, 40.74], [-3.91, 8.24, 40.74], [0.08, 1.67, 40.74], [-2.11, 2.85, 40.74], [2.11, 6.3, 39.82], [-0.54, 5.41, 39.82], [-1.01, 2.26, 39.83], [-3.28, 4.5, 39.82], [-5.94, 3.62, 39.82], [-2.81, 7.66, 39.83], [-1.55, 1.14, 38.91], [-0.47, 3.38, 38.91], [-3.35, 6.54, 38.91], [-2.27, 8.77, 38.91], [-0.11, 8.56, 38.2], [-5.51, 6.76, 38.2], [-0.34, 6.4, 37.51], [1.9, 5.33, 37.51], [-5.73, 4.6, 37.51], [-3.49, 3.53, 37.51], [-0.58, 0.94, 36.61], [-3.25, 8.99, 36.61], [0.78, 5.86, 36.6], [-2.37, 6.34, 36.61], [-1.46, 3.6, 36.61], [-4.61, 4.06, 36.6], [1.37, 6.96, 35.68], [0.2, 4.76, 35.68], [-4.02, 5.16, 35.68], [-5.2, 2.97, 35.68], [-0.12, 8.56, 34.98], [-5.51, 6.76, 34.98], [-1.72, 7.07, 34.3], [-3.91, 8.24, 34.3], [0.08, 1.67, 34.3], [-2.11, 2.85, 34.3], [2.11, 6.3, 33.38], [-0.54, 5.41, 33.38], [-1.01, 2.26, 33.39], [-3.28, 4.5, 33.38], [-5.94, 3.62, 33.38], [-2.81, 7.66, 33.39], [-1.55, 1.14, 32.47], [-0.47, 3.38, 32.47], [-3.35, 6.54, 32.47], [-2.27, 8.77, 32.47], [-0.11, 8.56, 31.76], [-5.51, 6.76, 31.76], [-0.75, 6.4, 30.86], [1.55, 5.48, 31.15], [-6.04, 4.61, 30.94], [-3.69, 3.77, 31.19], [-0.85, 1.01, 29.92], [-3.62, 9.04, 30.44], [0.45, 5.84, 30.1], [-2.81, 6.36, 29.88], [-1.72, 3.66, 30.19], [-4.87, 3.9, 30.2], [1.02, 6.9, 29.11], [0.1, 4.58, 29.29], [-4.41, 4.74, 28.98], [-1.7, 9.68, 29.76], [-0.66, 8.95, 27.8], [-5.46, 6.76, 28.81], [-2.06, 6.23, 27.58], [-2.73, 8.63, 27.2], [0.12, 1.92, 27.5], [-2.22, 2.36, 28.19], [2.57, 5.91, 27.83], [0.1, 6.49, 26.72], [-1.31, 2.08, 26.97], [-3.62, 4.27, 26.79], [-6.26, 3.69, 26.2], [-2.83, 7.18, 26.64], [-1.73, 0.79, 26.18], [-1.48, 3.22, 25.92], [-4.3, 6.76, 26.61], [-2.13, 7.14, 25.25], [0.94, 3.87, 25.98]], "largest_force_eV_per_A": 0.04}, "notes_on_the_results": {"warnings": ["Ag₃PO₄'s bare levels, and so the dipole, are those of its partly filled plane, and may be far from a real surface's. So may the line-up, where the crystals hardly bond.", "The joined cell has rearranged, moving an atom of O in Ag₃PO₄ by 1.8 Å, and another search could end elsewhere."]}, "run_times": ["structure search with the learned potential PET-MAD and D3 (233 atoms): 1,140 s on 16 vCPUs (AMD EPYC).", "r²SCAN+rVV10 potentials and edges of a bulk crystal in our DFT code, 2 runs (6 to 16 atoms): 4 to 12 s each on 16 vCPUs (AMD EPYC, Intel Xeon).", "HSE06 band edges of a bulk crystal in our DFT code, 2 runs (6 to 16 atoms): 6 to 15 s each on 16 vCPUs (AMD EPYC).", "r²SCAN+rVV10 relaxation of a slab in our DFT code, 3 runs (105 to 233 atoms): 79 to 1,066 s each on 16 vCPUs (AMD EPYC, Intel Xeon).", "r²SCAN+rVV10 single point of a slab in our DFT code (233 atoms): 357 s on 60 vCPUs (AMD EPYC).", "r²SCAN+rVV10 single point of a slab in our DFT code, 2 runs (105 to 128 atoms): 78 to 175 s each on 16 vCPUs (AMD EPYC)."]}